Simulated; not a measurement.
{"material": "P3₁21 GaAsO₄(0001) on P-3m1 Pr₂O₃(0001)", "family": "junctions of semiconductors and insulators", "design": {"substrate": "Pr2O3", "film": "GaAsO4", "fit": 1}, "method": "One abrupt interface between two stoichiometric slabs in vacuum, at 0 K, with the film strained to the substrate. Indices are on the axes of each space group's standard setting. Each crystal was relaxed beforehand in r²SCAN+rVV10 in VASP. The learned potential PET-MAD ranked its faces and endings, and with D3 chose the arrangement, and but for magnetic metals and some other magnets set the film's thinning and inner displacements and each slab's far face, which DFT holds as they are. r²SCAN+rVV10 in our DFT code (PAW, 480 eV, dipole correction) relaxed up to 6 Å on each side of the interface, and the same atoms of each slab alone, for up to three pairs of endings. The values are those of the pair with the highest work of separation less the cost of its two cuts, which is the potential's less what the bare slabs gain in DFT. That pair's bare film is then compared, by its shape, with a table, made once beforehand, of the substrates that this library's calculations relaxed for the same cut of its face. Here the most like of them lies clearly above the lowest in a cell that tiles this one, of those with no more paired anions. So the film is also started from that lowest slab, strained to fit, and relaxed and run in the same way as the search's. It ends 0.10 J/m² lower, so the work of separation, the film's bare levels and the dipole are that film's. The field that carries the film's band edges to the interface in the joined cell is still fitted with the search's own film. Band edges are those of the unstrained bulk crystals in HSE06, plus any spin–orbit shift, lined up by the atoms' potentials in each slab's middle, and followed to the interface along any field there. The spin–orbit shifts of Pr₂O₃ and GaAsO₄ are from r²SCAN in VASP.", "check_against_measurements": {"summary": "The valence offsets were compared with published measurements on 103 pairs, whatever face was measured, and the conduction offsets on 40, many of them derived from measured gaps. They were 0.91 and 0.93 eV off (root mean square). Half of the valence offsets were within 0.38 eV, but 19 missed by over 1 eV, and the worst by 3.9 eV. Sorted afterwards, those with a face that is said to be made neutral by a partly filled plane, or with a warning of a field, did no better than predicting no change, and those with a gap of over 6 eV were about 1.2 eV off. The work and the dipole are unchecked. About a fifth of the library was added after this comparison: most of its magnets, ordered alloys and semimetals, every crystal of over 24 atoms, and those with Pr, Nd or a noble gas.", "properties": {"valence offset": {"bar": "missed, with a mean error in a change of 0.92 eV, against a bar of 0.35 and 1.76 for predicting no change", "least_change_taken_as_resolved": "0.95 eV"}, "conduction offset": {"bar": "missed, with a mean error in a change of 0.70 eV, against a bar of 0.35 and 1.42 for predicting no change", "least_change_taken_as_resolved": "0.95 eV"}}}, "warnings": ["The 4f electrons of Pr are held in the core, as for a trivalent atom, by pslibrary's PAW files with an added f projector that was set by agreement with VASP.", "In real Pr₂O₃, 4f levels can lie inside this gap, which may then be narrower by over 1 eV, with a higher valence edge, and neither code has them.", "Nothing tests how far the two crystals would react in time, or whether this interface could be grown. Other faces, endings or oxygen contents can give very different values."], "caution": "Some of these results are doubtful; see the notes after them.", "substrate": {"formula": "Pr2O3", "space_group": "P-3m1", "lattice_lengths_A": null, "face": "(0001)", "cells_in_the_ending": 1, "outer_planes_before_relaxing": "O, Pr at 0.6 Å, O at 2.1 Å", "on_the_relaxed_bare_face": "each element's outermost atom lies at a depth of 0.0 Å for O and 0.6 Å for Pr", "hse06_gap_eV": 5.2, "r2scan_rvv10_gap_without_spin_orbit_coupling_eV": 4.14, "spin_orbit_coupling_included": true, "bare_ionisation_energy_eV": 6.63, "bare_electron_affinity_eV": 1.43}, "film": {"formula": "GaAsO4", "space_group": "P3_121", "lattice_lengths_A": [4.926, 4.926, 11.423], "face": "(0001)", "cells_in_the_ending": 4, "outer_planes_before_relaxing": "Ga₂, O₄ at 0.5 Å, O₄ at 1.5 Å, As₄ at 1.9 Å", "on_the_relaxed_bare_face": "each element's outermost atom lies at a depth of 0.0 Å for O, 0.3 Å for Ga and 1.3 Å for As", "note": "The lattice lengths are the unstrained crystal's, and the bare levels the strained film's.", "hse06_gap_eV": 5.31, "r2scan_rvv10_gap_without_spin_orbit_coupling_eV": 4.0, "spin_orbit_coupling_included": true, "bare_ionisation_energy_eV": 9.51, "bare_electron_affinity_eV": 4.2}, "fit": null, "values": {"valence_offset_eV": -1.91, "conduction_offset_eV": -1.8, "work_of_separation_J_per_m2": 1.65, "shortest_distance_across_A": 1.81, "interface_dipole_eV": 0.97, "alignment": "staggered (type II), with the lower conduction edge in GaAsO₄ and the higher valence edge in Pr₂O₃"}, "standard_errors": {}, "definitions": {"valence_offset_eV": "The film's valence edge less the substrate's.", "conduction_offset_eV": "The film's conduction edge less the substrate's.", "work_of_separation_J_per_m2": "The energy to part the interface into two relaxed slabs, with the film still strained.", "shortest_distance_across_A": "The shortest distance between an atom of the substrate and one of the film.", "interface_dipole_eV": "How far joining raises the film's levels against the substrate's, from where a common vacuum level puts them."}, "search": ["the learned potential PET-MAD, with D3's dispersion, relaxed 32 placings, and has a work of separation of 1.78 J/m² for this one, against its own bare slabs", "Pr₂O₃ ends, before relaxing and in one cell of its face, in O, Pr at 0.6 Å, O at 2.1 Å", "GaAsO₄(0001) is made neutral by a partly filled outer plane, and ends, before relaxing and in 4 cells of its face, in Ga₂, O₄ at 0.5 Å, O₄ at 1.5 Å, As₄ at 1.9 Å", "GaAsO₄ is chiral, and the search may have laid it in either hand", "the potential has no spin, and was given La in place of Pr"], "other_endings": [], "bonding": "shortest distance across 1.81 Å (Ga–O, the film's atom first); contacts within 1.17 times their covalent radii and 0.7 Å of both atoms' shortest: Ga–O 3.3 per nm² at 1.81–1.90 Å, As–O 1.1 per nm² at 1.89 Å, O–Pr 8.8 per nm² at 2.45–2.90 Å", "structure": {"cell_A": [[-1.941, 10.085, 0.0], [-7.764, -6.723, 0.0], [0.0, 0.0, 50.4]], "symbols": "O Pr O Pr O O Pr O Pr O O Pr O Pr O O Pr O Pr O O Pr O Pr O O Pr O Pr O O Pr O Pr O O Pr O Pr O O Pr O Pr O O Pr O Pr O O Pr O Pr O O Pr O Pr O O Pr O Pr O O Pr O Pr O O Pr O Pr O O Pr O Pr O O Pr O Pr O O Pr O Pr O O Pr O Pr O O Pr O Pr O O Pr O Pr O Ga Ga O O O O O O O O As As As As O O O O O O O O Ga Ga Ga Ga O O O O O O O O As As As As O O O O O O O O Ga Ga Ga Ga O O O O O O O O As As As As O O O O O O O O Ga Ga Ga Ga O O O O O O O O As As As As O O O O O O O O Ga Ga Ga Ga O O O O O O O O As As As As O O O O O O O O Ga Ga", "substrate_atoms": 105, "positions_from_the_learned_potential_A": [[-5.82, -1.12, 7.3], [-3.88, -2.25, 7.96], [-5.82, -3.36, 9.51], [-5.82, -1.12, 11.03], [-3.88, -2.24, 11.71], [-5.82, -1.12, 13.5], [-3.88, -2.24, 14.15], [-5.82, -3.36, 15.64], [-5.82, -1.12, 17.12], [-3.88, -2.24, 17.77], [-5.84, -1.11, 19.5], [-3.91, -2.27, 20.25], [-5.71, -3.17, 21.46], [-5.95, -1.36, 23.1], [-3.9, -2.28, 23.78], [-7.76, 2.24, 7.3], [-5.82, 1.12, 7.96], [-7.76, 0.01, 9.51], [-7.77, 2.24, 11.03], [-5.82, 1.12, 11.71], [-7.76, 2.24, 13.5], [-5.82, 1.12, 14.15], [-7.76, 0.0, 15.64], [-7.76, 2.24, 17.12], [-5.82, 1.12, 17.77], [-7.75, 2.32, 19.49], [-5.86, 1.12, 20.21], [-7.8, 0.24, 21.84], [-7.81, 2.29, 23.23], [-5.91, 0.76, 24.35], [-3.88, 2.24, 7.3], [-1.94, 1.12, 7.96], [-3.88, 0.01, 9.51], [-3.88, 2.24, 11.03], [-1.94, 1.12, 11.71], [-3.88, 2.24, 13.5], [-1.94, 1.12, 14.15], [-3.88, 0.0, 15.64], [-3.88, 2.24, 17.12], [-1.94, 1.12, 17.77], [-3.82, 2.29, 19.69], [-1.89, 1.06, 20.28], [-4.22, -0.07, 21.84], [-4.12, 2.12, 23.24], [-1.1, 0.15, 25.05], [-5.82, 5.6, 7.3], [-3.88, 4.48, 7.96], [-5.82, 3.37, 9.51], [-5.82, 5.6, 11.03], [-3.88, 4.48, 11.71], [-5.82, 5.6, 13.5], [-3.88, 4.48, 14.15], [-5.82, 3.36, 15.64], [-5.82, 5.6, 17.12], [-3.88, 4.48, 17.77], [-5.82, 5.55, 19.6], [-3.95, 4.53, 20.34], [-5.98, 2.91, 21.84], [-5.7, 5.56, 23.96], [-3.82, 4.38, 22.85], [-7.76, -4.48, 7.3], [-7.77, 4.48, 7.96], [-7.76, -6.72, 9.51], [-7.77, -4.48, 11.03], [-7.76, 4.48, 11.71], [-7.76, -4.48, 13.5], [-7.76, 4.48, 14.15], [0.0, 0.0, 15.64], [-7.76, -4.48, 17.12], [-7.76, 4.48, 17.77], [-7.77, -4.5, 19.62], [-7.8, 4.49, 20.42], [-9.59, 3.11, 21.68], [-7.88, -4.49, 23.92], [-7.75, 4.67, 23.53], [-1.94, 5.6, 7.3], [-7.77, -2.25, 7.96], [-1.94, 3.37, 9.51], [-1.94, 5.6, 11.03], [-7.76, -2.24, 11.71], [-1.94, 5.6, 13.5], [-7.76, -2.24, 14.15], [-1.94, 3.36, 15.64], [-1.94, 5.6, 17.12], [-7.76, -2.24, 17.77], [-1.96, 5.5, 19.68], [-7.69, -2.27, 20.29], [-2.02, 1.56, 22.65], [-2.07, 5.83, 23.29], [-8.21, -2.46, 22.76], [-1.94, -1.12, 7.3], [-1.94, 7.84, 7.96], [-3.88, 6.73, 9.51], [-1.94, -1.12, 11.03], [-1.94, 7.84, 11.71], [-1.94, -1.12, 13.5], [-1.94, 7.84, 14.15], [-3.88, 6.72, 15.64], [-1.94, -1.12, 17.12], [-1.94, 7.84, 17.77], [-1.96, -1.09, 19.56], [-1.9, 7.86, 20.23], [-3.64, 7.02, 21.79], [-2.09, -0.99, 23.08], [-2.11, 8.02, 24.1], [-5.9, 1.57, 42.57], [-2.02, 4.95, 42.57], [-8.37, -2.9, 43.1], [-5.36, 3.27, 42.93], [-1.48, 6.64, 42.94], [-4.48, 0.43, 43.1], [-6.64, -1.38, 41.61], [-3.79, 5.33, 42.55], [-7.67, 1.97, 42.55], [-2.74, 1.97, 41.64], [-7.57, -2.77, 41.56], [-4.98, 4.42, 41.76], [-8.87, 1.07, 41.78], [-3.67, 0.59, 41.58], [-1.4, 4.36, 40.81], [-6.31, 5.38, 41.38], [-2.43, 8.76, 41.38], [-5.26, 1.0, 40.81], [-7.06, -4.2, 40.83], [-4.42, 3.82, 40.3], [-8.3, 0.48, 40.31], [-3.18, -0.84, 40.83], [-7.48, 5.16, 39.96], [-2.7, 3.34, 39.87], [-6.58, -0.02, 39.89], [-3.6, 8.53, 39.96], [-2.74, 1.67, 39.15], [-7.46, 3.43, 39.28], [-3.57, 6.79, 39.29], [-6.63, -1.68, 39.14], [-5.24, -3.93, 38.44], [-2.45, 4.42, 38.33], [-6.33, 1.06, 38.34], [-1.36, -0.56, 38.44], [-1.88, 0.95, 37.93], [-6.74, 2.63, 37.93], [-2.86, 5.99, 37.93], [-5.77, -2.41, 37.93], [-0.5, 1.81, 37.49], [-5.35, 3.49, 37.49], [-1.47, 6.86, 37.49], [-4.38, -1.55, 37.49], [-6.83, -2.43, 36.6], [-3.91, 5.97, 36.6], [-7.8, 2.61, 36.6], [-2.94, 0.93, 36.6], [-7.99, -3.75, 36.07], [-5.08, 4.65, 36.07], [-8.97, 1.29, 36.07], [-4.11, -0.39, 36.07], [-1.81, 3.73, 35.53], [-6.67, 5.41, 35.53], [-2.78, 8.77, 35.53], [-5.7, 0.37, 35.53], [-7.32, -4.67, 34.62], [-4.41, 3.73, 34.62], [-8.29, 0.37, 34.62], [-3.44, -1.31, 34.62], [-7.66, 5.06, 34.2], [-2.81, 3.38, 34.2], [-6.69, 0.02, 34.2], [-3.78, 8.42, 34.2], [-2.76, 1.75, 33.76], [-7.61, 3.43, 33.76], [-3.73, 6.79, 33.76], [-6.64, -1.61, 33.76], [-5.21, -4.1, 32.88], [-2.3, 4.31, 32.88], [-6.18, 0.95, 32.88], [-1.33, -0.73, 32.88], [-1.88, 0.94, 32.35], [-6.74, 2.62, 32.35], [-2.85, 5.98, 32.35], [-5.76, -2.42, 32.35], [-0.43, 1.93, 31.81], [-5.28, 3.61, 31.81], [-1.4, 6.97, 31.81], [-4.31, -1.44, 31.81], [-6.9, -2.55, 30.9], [-3.99, 5.86, 30.9], [-7.87, 2.5, 30.9], [-3.02, 0.82, 30.9], [-8.0, -3.76, 30.48], [-5.09, 4.65, 30.48], [-8.97, 1.28, 30.48], [-4.12, -0.4, 30.48], [-1.7, 3.64, 29.99], [-6.49, 5.49, 30.05], [-2.68, 8.7, 30.0], [-5.56, 0.34, 29.98], [-7.4, -4.62, 29.14], [-4.54, 3.74, 29.14], [-8.43, 0.42, 29.13], [-3.64, -1.31, 29.17], [-5.67, -4.83, 28.63], [-2.83, 3.22, 28.6], [-6.75, -0.04, 28.67], [-3.88, 8.37, 28.67], [-2.77, 1.5, 27.94], [-7.3, 3.49, 28.15], [-4.16, 6.67, 27.98], [-6.95, -1.7, 27.91], [-5.35, -3.85, 27.08], [-2.42, 4.52, 27.33], [-6.17, 1.22, 27.24], [-1.38, -0.6, 27.25], [-1.9, 0.99, 26.5], [-6.78, 2.82, 26.72], [-3.05, 5.99, 26.87], [-5.98, -2.35, 26.67], [-0.85, 2.29, 26.25], [-5.61, 3.48, 25.74], [-1.8, 7.11, 26.72], [-4.71, -1.22, 26.49], [-6.75, -2.49, 25.2], [-3.7, 5.81, 25.33], [-8.13, 2.59, 25.74], [-3.36, 1.08, 25.48], [-2.17, 8.75, 25.83], [-5.04, 0.49, 25.91]], "relaxed_positions_A": [[-5.82, -1.12, 7.3], [-3.88, -2.25, 7.96], [-5.82, -3.36, 9.51], [-5.82, -1.12, 11.03], [-3.88, -2.24, 11.71], [-5.82, -1.12, 13.5], [-3.88, -2.24, 14.15], [-5.82, -3.36, 15.64], [-5.82, -1.12, 17.12], [-3.88, -2.24, 17.77], [-5.84, -1.12, 19.51], [-3.91, -2.27, 20.18], [-5.64, -3.23, 21.51], [-5.91, -1.38, 23.04], [-3.88, -2.24, 23.79], [-7.76, 2.24, 7.3], [-5.82, 1.12, 7.96], [-7.76, 0.01, 9.51], [-7.77, 2.24, 11.03], [-5.82, 1.12, 11.71], [-7.76, 2.24, 13.5], [-5.82, 1.12, 14.15], [-7.76, 0.0, 15.64], [-7.76, 2.24, 17.12], [-5.82, 1.12, 17.77], [-7.75, 2.3, 19.47], [-5.87, 1.13, 20.17], [-7.79, 0.24, 21.75], [-7.8, 2.3, 23.15], [-5.9, 0.79, 24.24], [-3.88, 2.24, 7.3], [-1.94, 1.12, 7.96], [-3.88, 0.01, 9.51], [-3.88, 2.24, 11.03], [-1.94, 1.12, 11.71], [-3.88, 2.24, 13.5], [-1.94, 1.12, 14.15], [-3.88, 0.0, 15.64], [-3.88, 2.24, 17.12], [-1.94, 1.12, 17.77], [-3.82, 2.27, 19.69], [-1.89, 1.07, 20.22], [-4.19, -0.07, 21.78], [-4.1, 2.09, 23.12], [-1.06, 0.13, 24.94], [-5.82, 5.6, 7.3], [-3.88, 4.48, 7.96], [-5.82, 3.37, 9.51], [-5.82, 5.6, 11.03], [-3.88, 4.48, 11.71], [-5.82, 5.6, 13.5], [-3.88, 4.48, 14.15], [-5.82, 3.36, 15.64], [-5.82, 5.6, 17.12], [-3.88, 4.48, 17.77], [-5.83, 5.56, 19.56], [-3.96, 4.51, 20.26], [-5.97, 2.98, 21.77], [-5.64, 5.59, 23.62], [-3.74, 4.33, 22.71], [-7.76, -4.48, 7.3], [-7.77, 4.48, 7.96], [-7.76, -6.72, 9.51], [-7.77, -4.48, 11.03], [-7.76, 4.48, 11.71], [-7.76, -4.48, 13.5], [-7.76, 4.48, 14.15], [0.0, 0.0, 15.64], [-7.76, -4.48, 17.12], [-7.76, 4.48, 17.77], [-7.78, -4.48, 19.61], [-7.79, 4.5, 20.34], [-9.57, 3.08, 21.66], [-7.83, -4.48, 23.84], [-7.72, 4.65, 23.52], [-1.94, 5.6, 7.3], [-7.77, -2.25, 7.96], [-1.94, 3.37, 9.51], [-1.94, 5.6, 11.03], [-7.76, -2.24, 11.71], [-1.94, 5.6, 13.5], [-7.76, -2.24, 14.15], [-1.94, 3.36, 15.64], [-1.94, 5.6, 17.12], [-7.76, -2.24, 17.77], [-1.95, 5.5, 19.72], [-7.67, -2.26, 20.25], [-1.96, 1.53, 22.59], [-2.05, 5.82, 23.14], [-8.14, -2.44, 22.7], [-1.94, -1.12, 7.3], [-1.94, 7.84, 7.96], [-3.88, 6.73, 9.51], [-1.94, -1.12, 11.03], [-1.94, 7.84, 11.71], [-1.94, -1.12, 13.5], [-1.94, 7.84, 14.15], [-3.88, 6.72, 15.64], [-1.94, -1.12, 17.12], [-1.94, 7.84, 17.77], [-1.95, -1.1, 19.56], [-1.9, 7.86, 20.17], [-3.74, 6.99, 21.74], [-2.05, -0.98, 23.01], [-2.06, 7.98, 24.01], [-5.92, 1.56, 42.45], [-2.05, 4.94, 42.45], [-8.4, -2.9, 42.98], [-5.39, 3.26, 42.81], [-1.51, 6.63, 42.82], [-4.51, 0.42, 42.98], [-6.67, -1.39, 41.49], [-3.82, 5.32, 42.43], [-7.7, 1.96, 42.43], [-2.77, 1.96, 41.52], [-7.59, -2.77, 41.44], [-5.01, 4.42, 41.64], [-8.9, 1.06, 41.65], [-3.69, 0.58, 41.46], [-1.42, 4.36, 40.69], [-6.34, 5.37, 41.26], [-2.45, 8.75, 41.26], [-5.29, 0.99, 40.69], [-7.09, -4.21, 40.71], [-4.45, 3.81, 40.18], [-8.33, 0.47, 40.18], [-3.21, -0.85, 40.71], [-7.51, 5.15, 39.83], [-2.73, 3.33, 39.75], [-6.61, -0.02, 39.77], [-3.63, 8.52, 39.84], [-2.77, 1.66, 39.03], [-7.49, 3.42, 39.16], [-3.59, 6.78, 39.17], [-6.65, -1.69, 39.02], [-5.26, -3.94, 38.32], [-2.48, 4.41, 38.21], [-6.36, 1.05, 38.22], [-1.38, -0.57, 38.32], [-1.91, 0.94, 37.8], [-6.77, 2.62, 37.8], [-2.88, 5.98, 37.8], [-5.79, -2.42, 37.8], [-0.52, 1.8, 37.36], [-5.38, 3.48, 37.36], [-1.5, 6.85, 37.36], [-4.41, -1.56, 37.36], [-6.85, -2.44, 36.48], [-3.94, 5.96, 36.48], [-7.82, 2.6, 36.48], [-2.97, 0.92, 36.48], [-8.02, -3.76, 35.95], [-5.11, 4.64, 35.95], [-8.99, 1.28, 35.95], [-4.14, -0.4, 35.95], [-1.84, 3.72, 35.41], [-6.69, 5.4, 35.41], [-2.81, 8.77, 35.41], [-5.72, 0.36, 35.41], [-7.35, -4.68, 34.5], [-4.44, 3.72, 34.5], [-8.32, 0.36, 34.5], [-3.47, -1.32, 34.5], [-7.69, 5.05, 34.08], [-2.84, 3.37, 34.08], [-6.72, 0.01, 34.08], [-3.81, 8.42, 34.08], [-2.78, 1.74, 33.64], [-7.64, 3.42, 33.64], [-3.75, 6.78, 33.64], [-6.66, -1.62, 33.64], [-5.24, -4.1, 32.75], [-2.32, 4.3, 32.75], [-6.21, 0.94, 32.75], [-1.35, -0.74, 32.75], [-1.91, 0.93, 32.23], [-6.76, 2.61, 32.23], [-2.88, 5.97, 32.23], [-5.79, -2.43, 32.23], [-0.46, 1.92, 31.68], [-5.31, 3.6, 31.68], [-1.43, 6.96, 31.68], [-4.34, -1.44, 31.68], [-6.93, -2.55, 30.78], [-4.02, 5.85, 30.78], [-7.9, 2.49, 30.78], [-3.05, 0.81, 30.78], [-8.03, -3.77, 30.36], [-5.12, 4.64, 30.36], [-9.0, 1.28, 30.36], [-4.15, -0.41, 30.36], [-1.73, 3.63, 29.9], [-6.53, 5.47, 29.96], [-2.71, 8.67, 29.9], [-5.59, 0.33, 29.9], [-7.41, -4.66, 29.06], [-4.55, 3.71, 29.06], [-8.41, 0.42, 29.05], [-3.63, -1.33, 29.06], [-5.68, -4.83, 28.52], [-2.84, 3.24, 28.46], [-6.74, 0.02, 28.51], [-3.88, 8.36, 28.51], [-2.77, 1.52, 27.84], [-7.31, 3.52, 28.02], [-4.19, 6.67, 27.83], [-6.96, -1.66, 27.83], [-5.32, -3.79, 27.05], [-2.46, 4.52, 27.2], [-6.15, 1.27, 27.15], [-1.36, -0.57, 27.16], [-1.88, 1.02, 26.39], [-6.75, 2.86, 26.59], [-3.1, 5.99, 26.71], [-5.98, -2.3, 26.6], [-0.85, 2.32, 26.16], [-5.57, 3.51, 25.63], [-1.83, 7.11, 26.64], [-4.72, -1.16, 26.48], [-6.74, -2.45, 25.12], [-3.71, 5.81, 25.16], [-8.1, 2.56, 25.65], [-3.34, 1.09, 25.36], [-2.14, 8.71, 25.72], [-5.02, 0.51, 25.8]], "largest_force_eV_per_A": 0.085}, "notes_on_the_results": {"warnings": ["The slab of GaAsO₄ carries a field, by which its levels are put 0.15 eV higher at the interface than in its middle. The values are less sure for that.", "GaAsO₄'s bare levels, and so the dipole, are those of its partly filled plane, and may be far from a real surface's. So may the line-up, where the crystals hardly bond.", "The joined cell has rearranged, moving an atom of O in Pr₂O₃ by 2.0 Å and an atom of Ga in GaAsO₄ by 1.6 Å, and another search could end elsewhere.", "Alone, the slab of GaAsO₄ has rearranged, moving an atom of Ga by 2.1 Å. Its bare levels are that slab's, and the work is measured against it.", "The joined cell is the search's own, and wasn't started again from the lower bare film, so it may not be the lowest. A lower one would have a higher work, and could have another line-up and dipole.", "The comparison with measurements had each search's own bare slabs and joined cell, so it doesn't test a work that is found this way."], "why_null": "Values of lattice_lengths_A and fit that aren't known to be sound are left out."}, "run_times": ["structure search with the learned potential PET-MAD and D3 (225 atoms): 1,264 s on 16 vCPUs (AMD EPYC).", "r²SCAN+rVV10 potentials and edges of a bulk crystal in our DFT code, 2 runs (5 to 18 atoms): 10 to 16 s each on 16 vCPUs (AMD EPYC, Intel Xeon).", "HSE06 band edges of a bulk crystal in our DFT code (5 atoms): 28 s on 16 vCPUs (Intel Xeon).", "HSE06 band edges of a bulk crystal in our DFT code (18 atoms): 16 s on 16 vCPUs (AMD EPYC).", "r²SCAN+rVV10 relaxation of a slab in our DFT code, 3 runs (105 to 225 atoms): 64 to 1,022 s each on 16 vCPUs (AMD EPYC).", "r²SCAN+rVV10 single point of a slab in our DFT code (225 atoms): 385 s on 60 vCPUs (Intel Xeon).", "r²SCAN+rVV10 single point of a slab in our DFT code, 2 runs (105 to 120 atoms): 56 to 151 s each on 16 vCPUs (AMD EPYC, Intel Xeon).", "r²SCAN+rVV10 relaxation of the film that starts from the table's slab in our DFT code (120 atoms): 136 s on 16 vCPUs (Intel Xeon).", "r²SCAN+rVV10 single point of the film that starts from the table's slab in our DFT code (120 atoms): 289 s on 16 vCPUs (Intel Xeon).", "HSE06 band edges of Pr₂O₃, at listed points and over the zone, in our DFT code (5 atoms): 11 s on 16 vCPUs (AMD EPYC).", "HSE06 band edges of GaAsO₄, at listed points and over the zone, in our DFT code (18 atoms): 21 s on 16 vCPUs (AMD EPYC)."]}